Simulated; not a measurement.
{"material": "R32 Ni₃Se₂(10-11) on Fm-3m GeTe(100)", "family": "metals on semiconductors and insulators", "design": {"substrate": "GeTe Fm-3m", "film": "Ni3Se2", "fit": 1}, "method": "One abrupt interface between two stoichiometric slabs in vacuum, at 0 K, with the film strained to the substrate. Indices are on the axes of each space group's standard setting. Each crystal was relaxed beforehand in r²SCAN+rVV10 in VASP. The learned potential PET-MAD ranked its faces and endings, and with D3 chose the arrangement, and but for magnetic metals and some other magnets set the film's thinning and inner displacements and each slab's far face, which DFT holds as they are. r²SCAN+rVV10 in our DFT code (PAW, 480 eV, dipole correction) relaxed up to 6 Å on each side of the interface, and the same atoms of each slab alone, for up to three pairs of endings. The values are those of the pair with the highest work of separation less the cost of its two cuts, which is the potential's less what the bare slabs gain in DFT. Band edges are those of the unstrained bulk crystals in HSE06, plus any spin–orbit shift from r²SCAN in VASP, lined up by the atoms' potentials in each slab's middle, and followed to the interface along any field there.", "check_against_measurements": {"summary": "The barriers were compared with published measurements on 249 pairs, whatever face was measured and with a pair's two barriers related by its measured gap, and were 0.45 eV off for electrons and 0.53 for holes (root mean square), with the largest misses on wide gaps. Their differences between two substrates under one metal beat predicting none, though for electrons only narrowly without the gaps of over 5 eV, but those between two metals on one substrate didn't: they were 0.44 eV off against 0.38, though 70% of those measured at 0.2 eV or more had the right sign. The works were compared with those of 62 pairs, mostly from liquid drops on ceramics or glass and then raised by 28% (the median by which the solid metals' calculated surface energies exceed their liquids' measured surface tensions), and were 0.76 J/m² too high on average, most of all on nitrides, SiC and diamond, and their differences were worse than predicting none (1.04 against 0.54 J/m²). The dipole is unchecked. Where two metals' barriers were calculated to differ by 0.65 eV or more, the measured difference was typically a third of that, so a ranking of metals is the calculation's, and may not hold in real contacts. The 25 electron barriers that were calculated at 0.6 eV or less, with 1.5 eV or more for holes, were 0.5 eV too low on average. About a fifth of the library was added after this comparison: most of its magnets, ordered alloys and semimetals, every crystal of over 24 atoms, and those with Pr, Nd or a noble gas. Eleven electron barriers with those metals, seven of them Cr's, were then 0.77 eV off, or 0.43 without Cr on BN, which was 2.2 eV too low. Three more were stopped unfinished.", "properties": {"electron barrier": {"bar": "missed, with an error in a change of substrate of 0.63 eV, against a bar of 0.40 and 1.31 for predicting no change", "least_change_taken_as_resolved": "0.65 eV"}, "hole barrier": {"bar": "missed, with an error in a change of substrate of 0.80 eV, against a bar of 0.40 and 1.71 for predicting no change", "least_change_taken_as_resolved": "0.8 eV"}}, "failed": {"a barrier's change between two metals on one substrate": "an error of 0.44 eV, against a bar of 0.40 and 0.38 for predicting no change", "work of separation": "an error in a change of 1.04 J/m², against a bar of 0.45 and 0.54 for predicting no change"}}, "known_limit": "Against measurements of liquid metals on crystals with a gap, this method's works of separation did worse than predicting no change. They are those of ideal, clean faces, and can be many times the measured ones, above all on diamond, SiC and nitrides. Our DFT code often warns that a k-mesh, which is shifted off Γ, lacks the crystal's symmetry. For 107 bulk crystals with that warning, the HSE06 gaps were within 0.1 eV of VASP's. Its effect on the slabs is untested.", "warnings": ["Spin–orbit coupling may close or invert GeTe's gap, which these edges don't allow for, so they may be out by a few tenths of an eV.", "Nothing tests how far the two crystals would react in time, or whether this interface could be grown. Other faces, endings or oxygen contents can give very different values."], "caution": "Some of these results are doubtful; see the notes after them.", "substrate": {"formula": "GeTe", "space_group": "Fm-3m", "lattice_lengths_A": [5.945, 5.945, 5.945], "face": "(100)", "cells_in_the_ending": 1, "outer_planes_before_relaxing": "GeTe, GeTe at 3.0 Å", "on_the_relaxed_bare_face": "each element's outermost atom lies at a depth of 0.0 Å for Te and 0.2 Å for Ge", "hse06_gap_eV": 0.28, "r2scan_rvv10_gap_without_spin_orbit_coupling_eV": 0.12, "spin_orbit_coupling_included": true, "bare_ionisation_energy_eV": 4.28, "bare_electron_affinity_eV": 4.0}, "film": {"formula": "Ni3Se2", "space_group": "R32", "lattice_lengths_A": [5.96, 5.96, 7.173], "face": "(10-11)", "cells_in_the_ending": 1, "outer_planes_before_relaxing": "NiSe, Ni at 1.1 Å, NiSe at 2.1 Å", "on_the_relaxed_bare_face": "each element's outermost atom lies at a depth of 0.0 Å for Se and 0.3 Å for Ni", "note": "The lattice lengths are the unstrained crystal's, and the bare levels the strained film's.", "bare_work_function_eV": 4.63}, "fit": "1 cell of Ni₃Se₂(10-11) on 1 of GeTe(100), with [01-1-1] along [011], in 17.7 Å² and 31 atoms; the film is strained by +0.9% and −0.2% in the plane and −0.2% along its normal", "values": {"electron_barrier_eV": 0.11, "hole_barrier_eV": 0.17, "work_of_separation_J_per_m2": 0.93, "shortest_distance_across_A": 2.6, "interface_dipole_eV": 0.52}, "standard_errors": {"electron_barrier_eV": 0.2, "hole_barrier_eV": 0.2, "interface_dipole_eV": 0.2}, "definitions": {"electron_barrier_eV": "The substrate's conduction edge less the Fermi level.", "hole_barrier_eV": "The Fermi level less the substrate's valence edge.", "work_of_separation_J_per_m2": "The energy to part the interface into two relaxed slabs, with the film still strained.", "shortest_distance_across_A": "The shortest distance between an atom of the substrate and one of the film.", "interface_dipole_eV": "How far joining raises the film's levels against the substrate's, from where a common vacuum level puts them.", "standard_errors": "Rough allowances for tied endings, a field in a slab, charge in r²SCAN's bands or a semimetal's gap on the k-mesh. They aren't statistical, and leave out the method's own error."}, "search": ["the learned potential PET-MAD, with D3's dispersion, relaxed 32 placings, and has a work of separation of 1.03 J/m² for this one", "GeTe ends, before relaxing and in one cell of its face, in GeTe, GeTe at 3.0 Å", "Ni₃Se₂ ends, before relaxing and in one cell of its face, in NiSe, Ni at 1.1 Å, NiSe at 2.1 Å", "Ni₃Se₂ is chiral, and the search may have laid it in either hand"], "other_endings": [], "bonding": "shortest distance across 2.60 Å (Ni–Te, the film's atom first); contacts within 1.17 times their covalent radii and 0.7 Å of both atoms' shortest: Ni–Te 5.7 per nm² at 2.60 Å, Se–Ge 5.7 per nm² at 2.78 Å", "structure": {"cell_A": [[4.204, 0.0, 0.0], [0.0, 4.204, 0.0], [0.0, 0.0, 48.0]], "symbols": "Ge Te Ge Te Ge Te Ge Te Ge Te Ge Te Ge Te Ge Te Se Ni Ni Ni Se Se Ni Ni Ni Se Se Ni Ni Ni Se", "substrate_atoms": 16, "positions_from_the_learned_potential_A": [[2.1, 2.27, 7.17], [0.0, 4.08, 7.0], [4.2, 0.09, 9.83], [2.1, 2.0, 9.95], [2.1, 2.1, 12.98], [0.0, 0.0, 12.98], [0.0, 0.0, 15.95], [2.1, 2.1, 15.95], [2.1, 2.1, 18.92], [0.0, 0.0, 18.92], [0.0, 0.0, 21.89], [2.1, 2.1, 21.89], [1.99, 2.11, 24.84], [0.09, 0.0, 24.85], [4.15, 4.19, 27.73], [2.32, 2.12, 27.94], [2.48, 2.26, 41.0], [0.36, 3.18, 40.69], [2.53, 0.15, 39.85], [1.6, 2.25, 38.77], [0.44, 0.19, 38.74], [2.67, 2.19, 36.72], [0.54, 3.27, 36.7], [2.63, 0.1, 35.65], [1.59, 2.22, 34.62], [0.52, 0.14, 34.58], [2.7, 2.16, 32.56], [0.58, 3.24, 32.52], [2.67, 0.08, 31.47], [1.62, 2.19, 30.43], [0.55, 0.11, 30.43]], "relaxed_positions_A": [[2.1, 2.27, 7.17], [0.0, 4.08, 7.0], [4.2, 0.09, 9.83], [2.1, 2.0, 9.95], [2.1, 2.1, 12.98], [0.0, 0.0, 12.98], [0.0, 0.0, 15.95], [2.1, 2.1, 15.95], [2.1, 2.1, 18.92], [0.0, 0.0, 18.92], [0.0, 0.0, 21.89], [2.1, 2.1, 21.89], [1.99, 2.13, 24.86], [0.06, 0.01, 24.84], [4.17, 4.21, 27.71], [2.31, 2.13, 27.94], [2.44, 2.26, 41.0], [0.33, 3.18, 40.69], [2.49, 0.16, 39.86], [1.56, 2.25, 38.77], [0.4, 0.19, 38.75], [2.63, 2.19, 36.72], [0.51, 3.28, 36.7], [2.59, 0.11, 35.66], [1.57, 2.22, 34.63], [0.48, 0.14, 34.59], [2.66, 2.15, 32.56], [0.55, 3.24, 32.53], [2.64, 0.07, 31.48], [1.6, 2.19, 30.44], [0.52, 0.1, 30.43]], "largest_force_eV_per_A": 0.018}, "notes_on_the_results": {"warnings": ["The Fermi level has reached r²SCAN's own conduction band, whose carriers hold it back, so the barriers are less sure. The edges are read just behind the relaxed atoms."]}, "run_times": ["structure search with the learned potential PET-MAD and D3 (31 atoms): 96 s on 16 vCPUs (AMD EPYC).", "r²SCAN+rVV10 potentials and edges of a bulk crystal in our DFT code (2 atoms): 3 s on 16 vCPUs (AMD EPYC).", "HSE06 band edges of a bulk crystal in our DFT code (2 atoms): 5 s on 16 vCPUs (AMD EPYC).", "r²SCAN+rVV10 relaxation of a slab in our DFT code, 3 runs (15 to 31 atoms): 31 to 100 s each on 16 vCPUs (AMD EPYC, Intel Xeon).", "r²SCAN+rVV10 single point of a slab in our DFT code, 3 runs (15 to 31 atoms): 25 to 90 s each on 16 vCPUs (Intel Xeon)."]}